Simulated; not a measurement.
{"formula": "ScIr6Si4", "space_group": "P-6m2", "property": "Bader charges", "method": {"name": "r²SCAN, with Bader's analysis of the density", "program": "our DFT code", "known_error": "In our tests on over 100 crystals, our DFT code's and VASP's mean charges of an element differed by 0.01 e in the median, and by about 0.3 e at most, in perchlorates, where our DFT code's match a calculation with all the electrons."}, "notes": ["Sites are numbered by element in the order of the structure's list, and are given only where an element's atoms differ by 0.05 e or more.", "A Bader charge is not an oxidation state: in a salt it's usually smaller, and in an alloy it also counts how the atoms share the space.", "Our own script averages the atoms' charges, and gives any maximum of the density on a bond between two like atoms of a non-metal or metalloid to those atoms.", "Electrons between the atoms, as in an electride, count as an atom's unless the density has a maximum there.", "The values leave out spin–orbit coupling."], "structure": {"cell": {"a": 6.975, "c": 3.756}, "sites": [["Sc", "1a", 0, 0, 0], ["Ir", "3j", 0.5334, 0.4666, 0], ["Ir", "3k", 0.1956, 0.8044, 0.5], ["Si", "1c", "1/3", "2/3", 0], ["Si", "3k", 0.8058, 0.1942, 0.5]], "relaxed_in": "r²SCAN", "starting_structure": "a guess, made by putting other elements into another crystal's structure, and relaxing or resizing it with learned potentials"}, "values": {"mean_charges_e": {"Sc": 1.74, "Ir": -1.17, "Si": 1.32}, "charges_of_unlike_sites_e": {"Ir1": -0.97, "Ir2": -1.38, "Si1": 1.46, "Si2": 1.28}, "mean_basin_volumes_Å3": {"Sc": 10.8, "Ir": 18.9, "Si": 8.6}}, "ground_state": {"method": "r²SCAN", "program": "our DFT code", "energy_above_hull_meV_per_atom": 8, "magnetic_order": "none"}, "run_times": {"this_property": ["Our DFT code, r²SCAN single point with Bader charges (11 atoms, 637 k-points): 62 s on 4 vCPUs (AMD EPYC)."]}}